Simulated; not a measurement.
{"property": "ideal shear strength", "host": "CoAl", "host_structure": "B2", "load": "shear on (1 1 2) along [-1 -1 1]", "series": ["Ideal strengths of B2 CoAl", "The ideal strength of B2 crystals in shear on (1 1 2) along [-1 -1 1]"], "definition": "The crystal's (1 1 2) planes, whose normal is z, are sheared evenly towards [-1 -1 1], which is x, with its atoms and the other five stresses relaxed. The ideal strength is the first peak of the true stress against the engineering strain, along a path that keeps the cell's periodicity and the symmetry that the load leaves. It is an upper bound for a crystal with no defects, and real ones usually fail far below it.", "method": "r²SCAN, PBEsol and RPBE each relaxed the crystal and followed its own path, in VASP 6.6.1 (a patched build), in a cell of 2 atoms with 6,750 k-points and Methfessel–Paxton smearing of 0.2 eV. All values are from plane waves to 600 eV and the PAW datasets Co_sv_GW and Al. Stresses were corrected for the basis's Pulay stress. An optimiser of ours relaxed whatever the load's symmetry leaves free, until what was left should change the stress by about 1% or 0.02 GPa, though a point, even the peak, can be some 6% high where the crystal is about to give way. The highest point was then nudged, within that symmetry, and relaxed again more tightly. A fall of under 2% or 0.12 GPa isn't counted as a peak. The peak is the highest calculated point, so its strain can be off by half a step, and its stress can be about 2% low. The runs had no spin, and at the highest stress a start from parallel moments found no lower state. r²SCAN's path was tested near its highest stress, and further back if it was unstable there. The test took the phonons by finite displacements (Phonopy), at the 16 wavevectors of a supercell of 32 atoms with 192 k-points, and long waves in every direction from the elastic constants under that stress. It misses instabilities at other wavevectors, and any that has healed by that strain. Wavevectors are in the conventional cell's reciprocal vectors. There is no spin–orbit coupling, zero-point motion or temperature.", "known_errors": "On the cases calculated so far, the main method missed its check against published measurements, most of them taken from abstracts or at second hand: a crystal's lowest limit in shear differed from the stress at an indenter's first pop-in by 38% (1.9 GPa) at the median of 22 crystals, and was the higher in 12, and the order was right in 83% of the pairs whose measurements differ by over 30%. In a sample of cases, a finer k-mesh with less smearing moved most peaks by under 1%, but several metals' by up to 7%. Where a curve pauses, the mesh can also decide whether that pause counts as the first peak, and so change the value severalfold. Single points in a second code, our DFT code, on the same structures gave most peak stresses within 2%, and all over 1 GPa within 6%. A metal's first slope is less certain than its peak. ", "doubts": ["Some of these results are doubtful; see the notes after them."], "peak_stress_GPa": {"r2SCAN": 14.1, "PBEsol": 12.5, "RPBE": 11.1}, "agreement": "The methods span 3 GPa, or 24% of their mean size.", "strain_at_the_peak_percent": {"r2SCAN": 28.0, "PBEsol": 38.5, "RPBE": 35.0}, "how_the_path_ends": {"r2SCAN, PBEsol and RPBE": "The stress passes through a smooth peak."}, "earlier_instability": "In r²SCAN no tested phonon or long wave is clearly unstable at a strain of 21.0%, where the stress is 96% of its highest.", "peak_stress_over_modulus_under_this_load_r2SCAN": 0.113, "unstrained_crystal": {"space_group": "Pm-3m (221)", "conventional_cell_to_which_the_indices_refer": {"r2SCAN": {"a_ang": 2.82}, "PBEsol": {"a_ang": 2.824}, "RPBE": {"a_ang": 2.873}}, "modulus_under_this_load_from_the_elastic_constants_r2SCAN_GPa": 125, "the_same_from_a_parabola_through_the_path's_first_three_points_r2SCAN_GPa": 125, "structure_r2SCAN": {"cell_ang": [[-1.628, 1.994, 1.151], [-1.628, -1.994, 1.151], [1.628, 0.0, 2.302]], "atoms_ang": ["Co 0.000 0.000 0.000", "Al -0.814 0.000 2.302"]}}, "path_r2SCAN": {"columns": ["strain_percent", "stress_GPa", "energy_meV_per_atom", "volume_change_percent", "strain_along_z_percent", "the_Co–Co_bond_that_stretches_most_ang"], "rows": ["0.0 | 0.0 | 0.0 | 0.0 | 0.0 | 2.82", "1.4 | 1.66 | 0.8 | 0.0 | 0.1 | 2.841", "3.5 | 3.85 | 4.9 | 0.1 | 0.5 | 2.876", "7.0 | 6.87 | 18.1 | 0.3 | 1.1 | 2.936", "10.5 | 9.28 | 37.8 | 0.6 | 1.8 | 2.999", "14.0 | 11.2 | 62.6 | 1.0 | 2.6 | 3.064", "17.5 | 12.6 | 91.2 | 1.3 | 3.4 | 3.129", "21.0 | 13.6 | 122.7 | 1.8 | 4.0 | 3.194", "24.5 | 14.0 | 155.8 | 2.2 | 4.7 | 3.259", "28.0 | 14.1 | 189.2 | 2.6 | 5.3 | 3.324", "31.5 | 14.0 | 222.9 | 2.9 | 5.7 | 3.385", "35.0 | 13.5 | 256.4 | 3.3 | 5.8 | 3.441"]}, "tests_of_stability_r2SCAN": {"columns": ["strain_percent", "lowest_phonon", "stiffness_of_the_softest_long_wave_GPa"], "rows": ["21.0 | 3.11 THz at q = (0, 0.5, 0.5) | 21.2"]}, "path_PBEsol_strain_percent_and_stress_GPa": "0.0 0.0; 1.4 1.28; 3.5 2.98; 7.0 5.33; 10.5 7.35; 14.0 9.07; 17.5 10.2; 21.0 10.7; 24.5 11.2; 28.0 11.8; 31.5 12.4; 35.0 12.5; 38.5 12.5; 42.0 12.3; 45.5 11.7", "path_RPBE_strain_percent_and_stress_GPa": "0.0 0.0; 1.4 1.11; 3.5 2.58; 7.0 4.68; 10.5 6.47; 14.0 8.0; 17.5 9.05; 21.0 9.59; 24.5 10.0; 28.0 10.5; 31.5 11.0; 35.0 11.1; 38.5 11.1; 42.0 10.9; 45.5 10.5", "at_the_highest_stress_r2SCAN": {"space_group": "C2/m (12)", "stresses_xx_yy_zz_yz_xz_xy_GPa_tension_positive": [0.01, 0.01, 0.01, 0.0, 14.1, 0.0], "bonds_in_the_cell_with_their_lengths_unstrained_and_here_ang": ["1 Co–Co: 2.82 to 3.32", "1 Al–Al: 2.82 to 3.32", "4 Co–Al: 2.44 to 2.56", "2 Co–Al: 2.44 to 2.44", "2 Co–Al: 2.44 to 2.43", "2 Co–Co: 2.82 to 2.64", "2 Al–Al: 2.82 to 2.64"], "structure": {"cell_ang": [[-1.307, 1.941, 1.212], [-1.307, -1.941, 1.212], [2.274, 0.0, 2.424]], "atoms_ang": ["Co 0.000 0.000 0.000", "Al -0.170 0.000 2.424"]}}, "notes_on_the_results": {"doubts": ["That order isn't included."]}, "run_times": ["r²SCAN relaxation of the crystal, in VASP (2 atoms): 185 s on 16 vCPUs (Intel Xeon).", "r²SCAN relaxations along the path, in VASP, 3 runs (2 atoms): 457 to 1,284 s each on 16 vCPUs (AMD EPYC).", "r²SCAN single point at the peak, and a trial of moments, in VASP (2 atoms): 573 s on 16 vCPUs (Intel Xeon).", "r²SCAN phonons and stiffness of the unstrained crystal, in VASP (32 atoms): 1,684 s on 32 vCPUs (AMD EPYC).", "r²SCAN phonons and stiffness of the strained crystal, in VASP (32 atoms): 12,197 s on 32 vCPUs (AMD EPYC).", "PBEsol relaxation of the crystal, in VASP (2 atoms): 27 s on 16 vCPUs (Intel Xeon).", "PBEsol relaxations along the path, in VASP (2 atoms): 1,223 s on 16 vCPUs (AMD EPYC).", "RPBE relaxation of the crystal, in VASP (2 atoms): 32 s on 16 vCPUs (Intel Xeon).", "RPBE relaxations along the path, in VASP (2 atoms): 1,182 s on 16 vCPUs (AMD EPYC)."]}